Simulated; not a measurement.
{"material": "Fm-3m PbSe(110) on Pnma GdAlO₃(001)", "family": "junctions of semiconductors and insulators", "design": {"substrate": "GdAlO3", "film": "PbSe", "fit": 1}, "method": "One abrupt interface between two stoichiometric slabs in vacuum, at 0 K, with the film strained to the substrate. Indices are on the axes of each space group's standard setting. Each crystal was relaxed beforehand in r²SCAN+rVV10 in VASP. The learned potential PET-MAD ranked its faces and endings, and with D3 chose the arrangement, and but for magnetic metals and some other magnets set the film's thinning and inner displacements and each slab's far face, which DFT holds as they are. r²SCAN+rVV10 in our DFT code (PAW, 480 eV, dipole correction) relaxed up to 6 Å on each side of the interface, and the same atoms of each slab alone, for up to three pairs of endings. The values are those of the pair with the highest work of separation less the cost of its two cuts, which is the potential's less what the bare slabs gain in DFT. Band edges are those of the unstrained bulk crystals in HSE06, plus any spin–orbit shift, lined up by the atoms' potentials in each slab's middle, and followed to the interface along any field there. The spin–orbit shifts of PbSe are HSE06's own, on that build. They're how far the whole zone's edges move, against the mean potential, when the coupling is turned on. The spin–orbit shifts of GdAlO₃ are from r²SCAN in VASP.", "check_against_measurements": {"summary": "The valence offsets were compared with published measurements on 103 pairs, whatever face was measured, and the conduction offsets on 40, many of them derived from measured gaps. They were 0.91 and 0.93 eV off (root mean square). Half of the valence offsets were within 0.38 eV, but 19 missed by over 1 eV, and the worst by 3.9 eV. Sorted afterwards, those with a face that is said to be made neutral by a partly filled plane, or with a warning of a field, did no better than predicting no change, and those with a gap of over 6 eV were about 1.2 eV off. The work and the dipole are unchecked. About a fifth of the library was added after this comparison: most of its magnets, ordered alloys and semimetals, every crystal of over 24 atoms, and those with Pr, Nd or a noble gas.", "properties": {"valence offset": {"bar": "missed, with a mean error in a change of 0.92 eV, against a bar of 0.35 and 1.76 for predicting no change", "least_change_taken_as_resolved": "0.95 eV"}, "conduction offset": {"bar": "missed, with a mean error in a change of 0.70 eV, against a bar of 0.35 and 1.42 for predicting no change", "least_change_taken_as_resolved": "0.95 eV"}}}, "known_limit": "Where our DFT code holds a lanthanide's 4f shell in the core, it uses pslibrary's PAW files with an added f projector. That projector was set by agreement with VASP, so a repeat in VASP isn't wholly independent. Our DFT code often warns that a k-mesh, which is shifted off Γ, lacks the crystal's symmetry. For 107 bulk crystals with that warning, the HSE06 gaps were within 0.1 eV of VASP's. Its effect on the slabs is untested.", "warnings": ["The 4f electrons of Gd are held in the core, as for a trivalent atom, by pslibrary's PAW files with an added f projector that was set by agreement with VASP.", "Nothing tests how far the two crystals would react in time, or whether this interface could be grown. Other faces, endings or oxygen contents can give very different values."], "caution": "Some of these results are doubtful; see the notes after them.", "substrate": {"formula": "GdAlO3", "space_group": "Pnma", "lattice_lengths_A": [5.278, 7.403, 5.214], "face": "(001)", "cells_in_the_ending": 1, "outer_planes_before_relaxing": "O₂, O at 0.7 Å, Gd₂Al₂ at 1.1 Å, O at 1.5 Å", "on_the_relaxed_bare_face": "each element's outermost atom lies at a depth of 0.0 Å for O, 0.8 Å for Gd and 1.0 Å for Al", "hse06_gap_eV": 6.84, "r2scan_rvv10_gap_without_spin_orbit_coupling_eV": 5.81, "spin_orbit_coupling_included": true, "bare_ionisation_energy_eV": 7.66, "bare_electron_affinity_eV": 0.82}, "film": {"formula": "PbSe", "space_group": "Fm-3m", "lattice_lengths_A": [6.145, 6.145, 6.145], "face": "(110)", "cells_in_the_ending": 1, "outer_planes_before_relaxing": "PbSe, PbSe at 2.2 Å", "on_the_relaxed_bare_face": "each element's outermost atom lies at a depth of 0.0 Å for Se and 0.1 Å for Pb", "note": "The lattice lengths are the unstrained crystal's, and the bare levels the strained film's.", "hse06_gap_eV": 0.15, "r2scan_rvv10_gap_without_spin_orbit_coupling_eV": 0.57, "spin_orbit_coupling_included": true, "bare_ionisation_energy_eV": 4.64, "bare_electron_affinity_eV": 4.48}, "fit": "3 cells of PbSe(110) on 2 of GdAlO₃(001), with [1-1-2] along [010], in 78.1 Å² and 206 atoms; the film is strained by −0.8% and −1.6% in the plane and +1.1% along its normal", "values": {"valence_offset_eV": 2.91, "conduction_offset_eV": -3.77, "work_of_separation_J_per_m2": 0.63, "shortest_distance_across_A": 2.53, "interface_dipole_eV": -0.11, "alignment": "straddling (type I), with the lower conduction edge in PbSe and the higher valence edge in PbSe"}, "standard_errors": {}, "definitions": {"valence_offset_eV": "The film's valence edge less the substrate's.", "conduction_offset_eV": "The film's conduction edge less the substrate's.", "work_of_separation_J_per_m2": "The energy to part the interface into two relaxed slabs, with the film still strained.", "shortest_distance_across_A": "The shortest distance between an atom of the substrate and one of the film.", "interface_dipole_eV": "How far joining raises the film's levels against the substrate's, from where a common vacuum level puts them."}, "search": ["the learned potential PET-MAD, with D3's dispersion, relaxed 30 placings of 2 pairs of endings, and has a work of separation of 0.65 J/m² for this one", "GdAlO₃ ends, before relaxing and in one cell of its face, in O₂, O at 0.7 Å, Gd₂Al₂ at 1.1 Å, O at 1.5 Å", "PbSe ends, before relaxing and in one cell of its face, in PbSe, PbSe at 2.2 Å", "the potential has no spin, and was given Y in place of Gd"], "other_endings": ["in the same DFT with GdAlO₃ ending in O, O at 0.4 Å, O at 1.1 Å, Gd₂Al₂ at 1.5 Å (the cut goes through a plane of O₂, and leaves it partly filled, with O), which ranks 0.09 J/m² behind: valence offset +2.88 eV, conduction offset −3.81 eV, dipole −0.60 eV and work of separation 0.68 J/m², with a bare ionisation energy of 8.11 eV for GdAlO₃ and Pb–O nearest across (its joined cell's furthest atom, of O, moved 0.86 Å)"], "bonding": "shortest distance across 2.53 Å (Pb–O, the film's atom first); contacts within 1.17 times their covalent radii and 0.7 Å of both atoms' shortest: Se–Al 1.3 per nm² at 2.81 Å, Se–Gd 3.8 per nm² at 3.02–3.40 Å", "structure": {"cell_A": [[0.0, 7.403, 0.0], [-10.556, 0.0, 0.0], [0.0, 0.0, 56.0]], "symbols": "O O O Gd Al Al Gd O O O O O O Gd Al Al Gd O O O O O O Gd Al Al Gd O O O O O O Gd Al Al Gd O O O O O O Gd Al Al Gd O O O O O O Gd Al Al Gd O O O O O O Gd Al Al Gd O O O O O O Gd Al Al Gd O O O O O O Gd Al Al Gd O O O O O O Gd Al Al Gd O O O O O O Gd Al Al Gd O O O O O O Gd Al Al Gd O O O O O O Gd Al Al Gd O O O O O O Gd Al Al Gd O O O Pb Se Pb Se Pb Se Pb Se Pb Se Pb Se Pb Se Pb Se Pb Se Pb Se Pb Se Pb Se Pb Se Pb Se Pb Se Pb Se Pb Se Pb Se Pb Se Pb Se Pb Se Pb Se Pb Se Pb Se Pb Se Pb Se Pb Se Pb Se Pb Se Pb Se Pb Se Pb Se Pb Se", "substrate_atoms": 140, "positions_from_the_learned_potential_A": [[-3.58, 3.58, 7.37], [-3.58, 0.13, 7.37], [-5.28, 5.55, 7.91], [-2.56, 1.85, 8.2], [-5.14, 7.35, 8.34], [-5.14, 3.75, 8.34], [-2.87, 5.55, 8.17], [-0.22, 1.85, 8.42], [-1.52, 3.98, 9.3], [-1.52, 7.12, 9.3], [-4.21, 3.98, 9.89], [-4.21, 7.12, 9.89], [-2.79, 1.85, 10.42], [-0.28, 5.55, 10.78], [-2.64, 0.0, 10.85], [-2.64, 3.7, 10.85], [-5.05, 1.85, 10.92], [-2.51, 5.55, 11.27], [-1.12, 3.37, 11.94], [-1.12, 0.33, 11.94], [-3.73, 3.38, 12.38], [-3.73, 0.32, 12.38], [-5.2, 5.55, 13.04], [-2.42, 1.85, 13.39], [-5.28, 0.0, 13.44], [-5.28, 3.7, 13.44], [-2.85, 5.55, 13.49], [-0.08, 1.85, 13.84], [-1.51, 4.0, 14.56], [-1.51, 7.1, 14.56], [-4.15, 4.0, 14.93], [-4.15, 7.1, 14.93], [-2.72, 1.85, 15.65], [-0.22, 5.55, 16.0], [-2.64, 0.0, 16.05], [-2.64, 3.7, 16.05], [-5.06, 1.85, 16.1], [-2.56, 5.55, 16.45], [-1.13, 3.4, 17.17], [-1.13, 0.3, 17.17], [-3.77, 3.4, 17.54], [-3.77, 0.3, 17.54], [-5.2, 5.55, 18.26], [-2.42, 1.85, 18.61], [-5.28, 0.0, 18.66], [-5.28, 3.7, 18.66], [-2.85, 5.55, 18.71], [-0.08, 1.85, 19.05], [-1.57, 4.02, 19.69], [-1.56, 7.08, 19.71], [-4.18, 3.99, 20.19], [-4.18, 7.11, 20.19], [-2.72, 1.85, 20.84], [-0.26, 5.56, 21.16], [-2.62, 0.01, 21.28], [-2.62, 3.7, 21.27], [-4.94, 1.88, 21.27], [-2.57, 5.55, 21.66], [-1.02, 3.52, 22.12], [-1.01, 0.16, 22.16], [-3.69, 3.41, 22.89], [-3.7, 0.32, 22.87], [-5.15, 5.56, 23.51], [-2.48, 1.91, 24.32], [-5.35, 0.07, 23.72], [-5.37, 3.68, 23.84], [-2.81, 5.52, 23.87], [-0.17, 1.85, 24.05], [-1.53, 3.96, 24.73], [-1.68, 7.17, 24.75], [-8.86, 3.58, 7.37], [-8.86, 0.13, 7.37], [-0.0, 5.55, 7.91], [-7.83, 1.85, 8.2], [-10.42, 7.35, 8.34], [-10.42, 3.75, 8.34], [-8.15, 5.55, 8.17], [-5.49, 1.85, 8.42], [-6.8, 3.98, 9.3], [-6.8, 7.12, 9.3], [-9.49, 3.98, 9.89], [-9.49, 7.12, 9.89], [-8.07, 1.85, 10.42], [-5.56, 5.55, 10.78], [-7.92, 0.0, 10.85], [-7.92, 3.7, 10.85], [-10.33, 1.85, 10.92], [-7.79, 5.55, 11.27], [-6.39, 3.37, 11.94], [-6.39, 0.33, 11.94], [-9.01, 3.38, 12.38], [-9.01, 0.32, 12.38], [-10.47, 5.55, 13.04], [-7.7, 1.85, 13.39], [0.0, 0.0, 13.44], [0.0, 3.7, 13.44], [-8.13, 5.55, 13.49], [-5.36, 1.85, 13.84], [-6.79, 4.0, 14.56], [-6.79, 7.1, 14.56], [-9.43, 4.0, 14.93], [-9.43, 7.1, 14.93], [-8.0, 1.85, 15.65], [-5.49, 5.55, 16.0], [-7.92, 0.0, 16.05], [-7.92, 3.7, 16.05], [-10.34, 1.85, 16.1], [-7.84, 5.55, 16.45], [-6.41, 3.4, 17.17], [-6.41, 0.3, 17.17], [-9.05, 3.4, 17.54], [-9.05, 0.3, 17.54], [-10.47, 5.55, 18.26], [-7.7, 1.85, 18.61], [0.0, 0.0, 18.66], [0.0, 3.7, 18.66], [-8.13, 5.55, 18.71], [-5.36, 1.85, 19.05], [-6.81, 4.02, 19.75], [-6.82, 7.08, 19.73], [-9.42, 4.05, 20.15], [-9.43, 7.07, 20.16], [-8.07, 1.84, 20.86], [-5.5, 5.55, 21.18], [-7.92, 7.38, 21.24], [-7.92, 3.72, 21.26], [-10.33, 1.83, 21.32], [-7.73, 5.55, 21.74], [-6.33, 3.34, 22.28], [-6.33, 0.38, 22.21], [-9.04, 3.38, 22.76], [-9.01, 0.27, 22.83], [-10.29, 5.54, 23.59], [-7.64, 1.83, 23.64], [-0.15, 0.01, 23.76], [-0.1, 3.67, 23.64], [-8.0, 5.64, 24.01], [-5.21, 1.87, 24.33], [-7.05, 3.76, 24.75], [-6.81, 7.33, 24.72], [-10.31, 4.59, 48.61], [-8.69, 6.87, 48.63], [-10.41, 0.77, 46.67], [-1.61, 5.68, 46.66], [-10.4, 4.47, 44.26], [-8.65, 6.93, 44.25], [-10.4, 0.76, 42.15], [-1.61, 5.7, 42.15], [-10.4, 4.46, 39.95], [-8.65, 6.93, 39.95], [-10.4, 0.76, 37.76], [-1.61, 5.7, 37.76], [-10.4, 4.46, 35.56], [-8.65, 6.93, 35.56], [-10.4, 0.76, 33.36], [-1.61, 5.7, 33.36], [-10.32, 4.42, 31.19], [-8.52, 6.84, 31.08], [-10.33, 0.76, 28.92], [-1.62, 5.69, 28.98], [-0.13, 4.44, 26.85], [-9.01, 6.9, 26.67], [-3.27, 7.06, 48.61], [-1.65, 1.94, 48.63], [-3.37, 3.24, 46.67], [-5.13, 0.75, 46.66], [-3.36, 6.94, 44.26], [-1.61, 1.99, 44.25], [-3.37, 3.23, 42.15], [-5.13, 0.76, 42.15], [-3.37, 6.93, 39.95], [-1.61, 1.99, 39.95], [-3.37, 3.23, 37.76], [-5.13, 0.76, 37.76], [-3.37, 6.93, 35.56], [-1.61, 1.99, 35.56], [-3.37, 3.23, 33.36], [-5.13, 0.76, 33.36], [-3.42, 6.94, 31.28], [-1.6, 1.99, 31.25], [-3.41, 3.23, 29.06], [-5.15, 0.74, 29.02], [-3.31, 6.99, 27.12], [-1.72, 1.93, 27.19], [-6.79, 2.13, 48.61], [-5.17, 4.41, 48.63], [-6.89, 5.71, 46.67], [-8.65, 3.22, 46.66], [-6.88, 2.0, 44.26], [-5.13, 4.46, 44.25], [-6.89, 5.7, 42.15], [-8.65, 3.23, 42.15], [-6.89, 1.99, 39.95], [-5.13, 4.46, 39.95], [-6.89, 5.7, 37.76], [-8.65, 3.23, 37.76], [-6.89, 1.99, 35.56], [-5.13, 4.46, 35.56], [-6.89, 5.7, 33.36], [-8.65, 3.23, 33.36], [-6.91, 2.06, 31.14], [-5.2, 4.51, 31.26], [-7.09, 5.79, 28.6], [-8.6, 3.24, 28.82], [-6.49, 2.23, 26.68], [-4.54, 4.29, 26.49]], "relaxed_positions_A": [[-3.58, 3.58, 7.37], [-3.58, 0.13, 7.37], [-5.28, 5.55, 7.91], [-2.56, 1.85, 8.2], [-5.14, 7.35, 8.34], [-5.14, 3.75, 8.34], [-2.87, 5.55, 8.17], [-0.22, 1.85, 8.42], [-1.52, 3.98, 9.3], [-1.52, 7.12, 9.3], [-4.21, 3.98, 9.89], [-4.21, 7.12, 9.89], [-2.79, 1.85, 10.42], [-0.28, 5.55, 10.78], [-2.64, 0.0, 10.85], [-2.64, 3.7, 10.85], [-5.05, 1.85, 10.92], [-2.51, 5.55, 11.27], [-1.12, 3.37, 11.94], [-1.12, 0.33, 11.94], [-3.73, 3.38, 12.38], [-3.73, 0.32, 12.38], [-5.2, 5.55, 13.04], [-2.42, 1.85, 13.39], [-5.28, 0.0, 13.44], [-5.28, 3.7, 13.44], [-2.85, 5.55, 13.49], [-0.08, 1.85, 13.84], [-1.51, 4.0, 14.56], [-1.51, 7.1, 14.56], [-4.15, 4.0, 14.93], [-4.15, 7.1, 14.93], [-2.72, 1.85, 15.65], [-0.22, 5.55, 16.0], [-2.64, 0.0, 16.05], [-2.64, 3.7, 16.05], [-5.06, 1.85, 16.1], [-2.56, 5.55, 16.45], [-1.13, 3.4, 17.17], [-1.13, 0.3, 17.17], [-3.77, 3.4, 17.54], [-3.77, 0.3, 17.54], [-5.2, 5.55, 18.26], [-2.42, 1.85, 18.61], [-5.28, 0.0, 18.66], [-5.28, 3.7, 18.66], [-2.85, 5.55, 18.71], [-0.08, 1.85, 19.05], [-1.53, 4.01, 19.74], [-1.53, 7.1, 19.75], [-4.16, 3.98, 20.17], [-4.16, 7.13, 20.17], [-2.7, 1.85, 20.89], [-0.21, 5.56, 21.23], [-2.63, 0.01, 21.3], [-2.63, 3.7, 21.28], [-4.98, 1.88, 21.29], [-2.6, 5.55, 21.65], [-1.08, 3.52, 22.22], [-1.07, 0.17, 22.25], [-3.74, 3.44, 22.88], [-3.75, 0.28, 22.86], [-5.21, 5.57, 23.61], [-2.55, 1.91, 24.35], [-5.38, 0.08, 23.77], [-5.4, 3.67, 23.91], [-2.8, 5.52, 23.9], [-0.04, 1.85, 24.12], [-1.54, 3.92, 24.81], [-1.7, 7.22, 24.81], [-8.86, 3.58, 7.37], [-8.86, 0.13, 7.37], [-0.0, 5.55, 7.91], [-7.83, 1.85, 8.2], [-10.42, 7.35, 8.34], [-10.42, 3.75, 8.34], [-8.15, 5.55, 8.17], [-5.49, 1.85, 8.42], [-6.8, 3.98, 9.3], [-6.8, 7.12, 9.3], [-9.49, 3.98, 9.89], [-9.49, 7.12, 9.89], [-8.07, 1.85, 10.42], [-5.56, 5.55, 10.78], [-7.92, 0.0, 10.85], [-7.92, 3.7, 10.85], [-10.33, 1.85, 10.92], [-7.79, 5.55, 11.27], [-6.39, 3.37, 11.94], [-6.39, 0.33, 11.94], [-9.01, 3.38, 12.38], [-9.01, 0.32, 12.38], [-10.47, 5.55, 13.04], [-7.7, 1.85, 13.39], [0.0, 0.0, 13.44], [0.0, 3.7, 13.44], [-8.13, 5.55, 13.49], [-5.36, 1.85, 13.84], [-6.79, 4.0, 14.56], [-6.79, 7.1, 14.56], [-9.43, 4.0, 14.93], [-9.43, 7.1, 14.93], [-8.0, 1.85, 15.65], [-5.49, 5.55, 16.0], [-7.92, 0.0, 16.05], [-7.92, 3.7, 16.05], [-10.34, 1.85, 16.1], [-7.84, 5.55, 16.45], [-6.41, 3.4, 17.17], [-6.41, 0.3, 17.17], [-9.05, 3.4, 17.54], [-9.05, 0.3, 17.54], [-10.47, 5.55, 18.26], [-7.7, 1.85, 18.61], [0.0, 0.0, 18.66], [0.0, 3.7, 18.66], [-8.13, 5.55, 18.71], [-5.36, 1.85, 19.05], [-6.78, 4.0, 19.78], [-6.8, 7.1, 19.75], [-9.41, 4.03, 20.13], [-9.41, 7.09, 20.14], [-8.05, 1.85, 20.92], [-5.47, 5.55, 21.23], [-7.92, 7.38, 21.25], [-7.93, 3.73, 21.27], [-10.37, 1.83, 21.33], [-7.76, 5.56, 21.71], [-6.37, 3.37, 22.35], [-6.37, 0.35, 22.27], [-9.08, 3.46, 22.75], [-9.06, 0.21, 22.8], [-10.33, 5.55, 23.68], [-7.75, 1.83, 23.67], [-0.16, 0.02, 23.82], [-0.12, 3.67, 23.71], [-7.98, 5.63, 24.05], [-5.14, 1.85, 24.4], [-7.07, 3.71, 24.83], [-6.84, 7.39, 24.79], [-10.29, 4.49, 48.64], [-8.68, 6.77, 48.66], [-10.39, 0.67, 46.7], [-1.59, 5.58, 46.69], [-10.38, 4.37, 44.29], [-8.64, 6.82, 44.28], [-10.39, 0.66, 42.18], [-1.59, 5.59, 42.18], [-10.39, 4.36, 39.98], [-8.63, 6.83, 39.98], [-10.39, 0.66, 37.79], [-1.59, 5.59, 37.79], [-10.39, 4.36, 35.59], [-8.63, 6.83, 35.59], [-10.39, 0.66, 33.39], [-1.59, 5.59, 33.39], [-10.32, 4.32, 31.25], [-8.52, 6.73, 31.14], [-10.31, 0.67, 29.0], [-1.61, 5.57, 29.01], [-0.05, 4.32, 26.92], [-9.0, 6.78, 26.76], [-3.25, 6.96, 48.64], [-1.64, 1.84, 48.66], [-3.35, 3.13, 46.7], [-5.11, 0.65, 46.69], [-3.35, 6.84, 44.29], [-1.6, 1.89, 44.28], [-3.35, 3.13, 42.18], [-5.11, 0.66, 42.18], [-3.35, 6.83, 39.98], [-1.59, 1.89, 39.98], [-3.35, 3.13, 37.79], [-5.11, 0.66, 37.79], [-3.35, 6.83, 35.59], [-1.59, 1.89, 35.59], [-3.35, 3.13, 33.39], [-5.11, 0.66, 33.39], [-3.41, 6.84, 31.32], [-1.59, 1.88, 31.28], [-3.4, 3.13, 29.08], [-5.12, 0.61, 29.06], [-3.25, 6.92, 27.14], [-1.68, 1.85, 27.24], [-6.77, 2.02, 48.64], [-5.16, 4.3, 48.66], [-6.87, 5.6, 46.7], [-8.63, 3.11, 46.69], [-6.87, 1.9, 44.29], [-5.12, 4.35, 44.28], [-6.87, 5.59, 42.18], [-8.63, 3.13, 42.18], [-6.87, 1.89, 39.98], [-5.11, 4.36, 39.98], [-6.87, 5.59, 37.79], [-8.63, 3.13, 37.79], [-6.87, 1.89, 35.59], [-5.11, 4.36, 35.59], [-6.87, 5.59, 33.39], [-8.63, 3.13, 33.39], [-6.88, 1.96, 31.2], [-5.19, 4.4, 31.28], [-7.05, 5.68, 28.69], [-8.58, 3.12, 28.91], [-6.45, 2.1, 26.68], [-4.51, 4.21, 26.52]], "largest_force_eV_per_A": 0.071}, "notes_on_the_results": {"warnings": ["Spin–orbit coupling may close or invert PbSe's gap, so its edges may be out by a few tenths of an eV.", "The comparison with measurements had no search of the whole zone, and took every spin–orbit shift from r²SCAN, so it doesn't test how the edges of PbSe are found here."]}, "run_times": ["structure search with the learned potential PET-MAD and D3 (206 atoms): 602 s on 16 vCPUs (AMD EPYC).", "r²SCAN+rVV10 potentials and edges of a bulk crystal in our DFT code (20 atoms): 5 s on 16 vCPUs (AMD EPYC).", "HSE06 band edges of a bulk crystal in our DFT code (20 atoms): 28 s on 16 vCPUs (AMD EPYC).", "r²SCAN+rVV10 potentials and edges of a bulk crystal in our DFT code (2 atoms): 4 s on 16 vCPUs (AMD EPYC).", "HSE06 band edges of a bulk crystal in our DFT code (2 atoms): 6 s on 16 vCPUs (AMD EPYC).", "r²SCAN+rVV10 relaxation of a slab in our DFT code, 7 runs (140 to 206 atoms): 402 to 4,757 s each on 16 vCPUs (AMD EPYC).", "r²SCAN+rVV10 single point of a slab in our DFT code, 4 runs (140 to 206 atoms): 112 to 5,512 s each on 16 vCPUs (AMD EPYC, Intel Xeon).", "r²SCAN+rVV10 relaxation of a slab in our DFT code (66 atoms): 188 s on 16 vCPUs (Intel Xeon).", "r²SCAN+rVV10 single point of a slab in our DFT code (66 atoms): 47 s on 16 vCPUs (AMD EPYC).", "HSE06 band edges of GdAlO₃, at listed points and over the zone, in our DFT code (20 atoms): 33 s on 16 vCPUs (Intel Xeon).", "HSE06 band edges of PbSe, at listed points and over the zone, in our DFT code (2 atoms): 9 s on 16 vCPUs (Intel Xeon).", "HSE06 band edges of PbSe over the zone, without and with spin–orbit coupling, each started from r²SCAN, in our DFT code (2 atoms): 41 s on 16 vCPUs (Intel Xeon)."]}